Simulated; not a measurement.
{"series": "On bare hexagonal La₂O₃(0001), one La atom takes 3 Cl and then 1 of a neutral base", "what_changes": "the ligand", "about": "These values are gathered from the members' own records, and the series may have further members that aren't given here. A pair of members is compared in the methods that have both. The methods disagree on it if two put it in opposite orders, each by more than any stated margin, and it's otherwise too close to tell if one is within that margin. Signs are counted likewise. A percentage is null where the mean size is within the margin. Agreement between methods doesn't show that they're right.", "quantities": [{"quantity": "the energy to take up the last ligand, in eV", "methods_and_checks": ["A model of a step in thermal atomic layer etching. Materials and reagents are varied systematically, so this pair needn't be a known or workable etch. Each value is the energy of its equation's right side less the left, so a large positive one is a very unfavourable step. What isn't in square brackets is a gas. Each gas is the one written molecule, though some would condense or form dimers, as those of Al and Ga do strongly. Plane-wave PAW DFT, with no zero-point terms. Learned potentials proposed the structures, r²SCAN+rVV10 converged them, and any other method is a single point on those. RPBE has no dispersion term, so can put a state that dispersion binds, as it does a large adsorbed molecule, far too high. This sort of step hasn't been checked against measurements on surfaces. With two or more ligands on the atom, one search alone can miss a far lower form. "], "members": [{"member": "CO", "note": "[La with 3 Cl, 3 H] + CO → [La with 3 Cl and 1 CO, 3 H]. With 3 Cl, 1 of the surface's own O has changed site. That state's energy includes this, on which the methods can differ much. With 3 Cl and 1 CO, 1 of the surface's own O has changed site. That state's energy includes this, on which the methods can differ much. With 3 Cl and 1 CO, a ligand is mainly bonded to a neighbouring La atom. By a learned potential, the surface with 3 Cl and 1 CO on its La atom and 3 H on its O atoms is metastable by about 0.3 eV.", "r²SCAN+rVV10": -0.07, "HSE06-D3(BJ)": -0.07, "rev-vdW-DF2": -0.04, "RPBE": 0.27, "ωB97M-V": 0.0}, {"member": "NH₃", "note": "[La with 3 Cl, 3 H] + NH₃ → [La with 3 Cl and 1 NH₃, 3 H]. With 3 Cl, 1 of the surface's own O has changed site. That state's energy includes this, on which the methods can differ much. By a learned potential, the surface with 3 Cl and 1 NH₃ on its La atom and 3 H on its O atoms is metastable by about 0.6 eV. Its own record lists a doubt.", "r²SCAN+rVV10": -0.57, "HSE06-D3(BJ)": -0.44, "rev-vdW-DF2": -0.51, "RPBE": -0.2, "ωB97M-V": -0.47}, {"member": "PEt₃", "note": "[La with 3 Cl, 3 H] + PEt₃ → [La with 3 Cl and 1 PEt₃, 3 H]. With 3 Cl, 1 of the surface's own O has changed site. That state's energy includes this, on which the methods can differ much. PEt₃ is triethylphosphine. Its own record lists a doubt.", "r²SCAN+rVV10": -0.8, "HSE06-D3(BJ)": -0.93, "rev-vdW-DF2": -0.69, "RPBE": 0.28, "ωB97M-V": -0.76}, {"member": "PMe₃", "note": "[La with 3 Cl, 3 H] + PMe₃ → [La with 3 Cl and 1 PMe₃, 3 H]. With 3 Cl, 1 of the surface's own O has changed site. That state's energy includes this, on which the methods can differ much. PMe₃ is trimethylphosphine. By DFT, the surface with 3 Cl and 1 PMe₃ on its La atom and 3 H on its O atoms is metastable by about 0.3 eV. Its own record lists a doubt.", "r²SCAN+rVV10": -0.59, "HSE06-D3(BJ)": -0.64, "rev-vdW-DF2": -0.5, "RPBE": 0.17, "ωB97M-V": -0.51}, {"member": "TMEDA", "note": "One of its states wasn't found as a sound minimum, though it may have one."}, {"member": "py", "note": "[La with 3 Cl, 3 H] + pyridine → [La with 3 Cl and 1 py, 3 H]. With 3 Cl, 1 of the surface's own O has changed site. That state's energy includes this, on which the methods can differ much. With 3 Cl and 1 py, a ligand is mainly bonded to a neighbouring La atom. py is pyridine. By a learned potential, the surface with 3 Cl and 1 py on its La atom and 3 H on its O atoms is metastable by about 0.5 eV. Its own record lists a doubt.", "r²SCAN+rVV10": -0.63, "HSE06-D3(BJ)": -0.58, "rev-vdW-DF2": -0.57, "RPBE": -0.03, "ωB97M-V": -0.56}], "agreement": {"margin": 0.03, "all methods but RPBE": {"on_each_member's_sign": {"agree": 4, "disagree": 0, "too_close_to_tell": 1}, "on_each_pair's_order": {"agree": 8, "disagree": 1, "too_close_to_tell": 1}}, "all methods": {"on_each_member's_sign": {"agree": 1, "disagree": 3, "too_close_to_tell": 1}, "on_each_pair's_order": {"agree": 3, "disagree": 6, "too_close_to_tell": 1}}, "HSE06-D3(BJ) against r²SCAN+rVV10": {"on_each_member's_sign": {"agree": 5, "disagree": 0}, "on_each_pair's_order": {"agree": 8, "disagree": 1, "too_close_to_tell": 1}, "mean_difference": 0.0, "mean_absolute_difference_as_percent_of_the_mean_size": 13.5, "mean_absolute_difference_in_changes_between_members_as_percent_of_their_mean_size": 40.8}, "rev-vdW-DF2 against r²SCAN+rVV10": {"on_each_member's_sign": {"agree": 5, "disagree": 0}, "on_each_pair's_order": {"agree": 9, "disagree": 0, "too_close_to_tell": 1}, "mean_difference": 0.07, "mean_absolute_difference_as_percent_of_the_mean_size": 13.2, "mean_absolute_difference_in_changes_between_members_as_percent_of_their_mean_size": 12.5}, "ωB97M-V against r²SCAN+rVV10": {"on_each_member's_sign": {"agree": 4, "disagree": 0, "too_close_to_tell": 1}, "on_each_pair's_order": {"agree": 9, "disagree": 0, "too_close_to_tell": 1}, "mean_difference": 0.072, "mean_absolute_difference_as_percent_of_the_mean_size": 13.5, "mean_absolute_difference_in_changes_between_members_as_percent_of_their_mean_size": 8.6}, "RPBE against r²SCAN+rVV10": {"on_each_member's_sign": {"agree": 1, "disagree": 3, "too_close_to_tell": 1}, "on_each_pair's_order": {"agree": 4, "disagree": 4, "too_close_to_tell": 2}, "mean_difference": 0.63, "mean_absolute_difference_as_percent_of_the_mean_size": 118.4, "mean_absolute_difference_in_changes_between_members_as_percent_of_their_mean_size": 123.0}}}, {"quantity": "the energy for the atom to leave with its ligands, in eV", "methods_and_checks": ["A model of a step in thermal atomic layer etching. Materials and reagents are varied systematically, so this pair needn't be a known or workable etch. Each value is the energy of its equation's right side less the left, so a large positive one is a very unfavourable step. What isn't in square brackets is a gas. Each gas is the one written molecule, though some would condense or form dimers, as those of Al and Ga do strongly. Plane-wave PAW DFT, with no zero-point terms. Learned potentials proposed the structures, r²SCAN+rVV10 converged them, and any other method is a single point on those. RPBE has no dispersion term, so can put a state that dispersion binds, as it does a large adsorbed molecule, far too high. This sort of step hasn't been checked against measurements on surfaces. With two or more ligands on the atom, one search alone can miss a far lower form. "], "members": [{"member": "CO", "note": "[La with 3 Cl and 1 CO, 3 H] → [vacancy, 3 H] + LaCl₃(CO). With 3 Cl and 1 CO, 1 of the surface's own O has changed site. That state's energy includes this, on which the methods can differ much. With 3 Cl and 1 CO, a ligand is mainly bonded to a neighbouring La atom. By a learned potential, the surface with 3 Cl and 1 CO on its La atom and 3 H on its O atoms is metastable by about 0.3 eV.", "r²SCAN+rVV10": 5.03, "HSE06-D3(BJ)": 5.54, "rev-vdW-DF2": 4.36, "RPBE": 1.99, "ωB97M-V": 5.19}, {"member": "NH₃", "note": "[La with 3 Cl and 1 NH₃, 3 H] → [vacancy, 3 H] + LaCl₃(NH₃). By a learned potential, the surface with 3 Cl and 1 NH₃ on its La atom and 3 H on its O atoms is metastable by about 0.6 eV. Its own record lists a doubt.", "r²SCAN+rVV10": 4.77, "HSE06-D3(BJ)": 5.13, "rev-vdW-DF2": 4.13, "RPBE": 1.78, "ωB97M-V": 4.84}, {"member": "PEt₃", "note": "[La with 3 Cl and 1 PEt₃, 3 H] → [vacancy, 3 H] + LaCl₃(PEt₃). Its own record lists a doubt.", "r²SCAN+rVV10": 4.91, "HSE06-D3(BJ)": 5.44, "rev-vdW-DF2": 4.23, "RPBE": 1.43, "ωB97M-V": 5.07}, {"member": "PMe₃", "note": "[La with 3 Cl and 1 PMe₃, 3 H] → [vacancy, 3 H] + LaCl₃(PMe₃). By DFT, the surface with 3 Cl and 1 PMe₃ on its La atom and 3 H on its O atoms is metastable by about 0.3 eV. Its own record lists a doubt.", "r²SCAN+rVV10": 4.78, "HSE06-D3(BJ)": 5.26, "rev-vdW-DF2": 4.12, "RPBE": 1.55, "ωB97M-V": 4.93}, {"member": "TMEDA", "note": "One of its states wasn't found as a sound minimum, though it may have one."}, {"member": "py", "note": "[La with 3 Cl and 1 py, 3 H] → [vacancy, 3 H] + LaCl₃(py). With 3 Cl and 1 py, a ligand is mainly bonded to a neighbouring La atom. By a learned potential, the surface with 3 Cl and 1 py on its La atom and 3 H on its O atoms is metastable by about 0.5 eV. Its own record lists a doubt.", "r²SCAN+rVV10": 4.72, "HSE06-D3(BJ)": 5.13, "rev-vdW-DF2": 4.05, "RPBE": 1.55, "ωB97M-V": 4.8}], "agreement": {"margin": 0.03, "all methods but RPBE": {"on_each_member's_sign": {"agree": 5, "disagree": 0}, "on_each_pair's_order": {"agree": 8, "disagree": 0, "too_close_to_tell": 2}}, "all methods": {"on_each_member's_sign": {"agree": 5, "disagree": 0}, "on_each_pair's_order": {"agree": 4, "disagree": 4, "too_close_to_tell": 2}}, "HSE06-D3(BJ) against r²SCAN+rVV10": {"on_each_member's_sign": {"agree": 5, "disagree": 0}, "on_each_pair's_order": {"agree": 8, "disagree": 0, "too_close_to_tell": 2}, "mean_difference": 0.458, "mean_absolute_difference_as_percent_of_the_mean_size": 9.5, "mean_absolute_difference_in_changes_between_members_as_percent_of_their_mean_size": 57.9}, "rev-vdW-DF2 against r²SCAN+rVV10": {"on_each_member's_sign": {"agree": 5, "disagree": 0}, "on_each_pair's_order": {"agree": 9, "disagree": 0, "too_close_to_tell": 1}, "mean_difference": -0.664, "mean_absolute_difference_as_percent_of_the_mean_size": 13.7, "mean_absolute_difference_in_changes_between_members_as_percent_of_their_mean_size": 11.8}, "ωB97M-V against r²SCAN+rVV10": {"on_each_member's_sign": {"agree": 5, "disagree": 0}, "on_each_pair's_order": {"agree": 9, "disagree": 0, "too_close_to_tell": 1}, "mean_difference": 0.124, "mean_absolute_difference_as_percent_of_the_mean_size": 2.6, "mean_absolute_difference_in_changes_between_members_as_percent_of_their_mean_size": 34.2}, "RPBE against r²SCAN+rVV10": {"on_each_member's_sign": {"agree": 5, "disagree": 0}, "on_each_pair's_order": {"agree": 5, "disagree": 3, "too_close_to_tell": 2}, "mean_difference": -3.18, "mean_absolute_difference_as_percent_of_the_mean_size": 65.7, "mean_absolute_difference_in_changes_between_members_as_percent_of_their_mean_size": 153.9}}}, {"quantity": "the energy of the whole removal from this site, in eV", "methods_and_checks": ["A model of a step in thermal atomic layer etching. Materials and reagents are varied systematically, so this pair needn't be a known or workable etch. Each value is the energy of its equation's right side less the left, so a large positive one is a very unfavourable step. What isn't in square brackets is a gas. Each gas is the one written molecule, though some would condense or form dimers, as those of Al and Ga do strongly. Plane-wave PAW DFT, with no zero-point terms. Learned potentials proposed the structures, r²SCAN+rVV10 converged them, and any other method is a single point on those. RPBE has no dispersion term, so can put a state that dispersion binds, as it does a large adsorbed molecule, far too high. This sort of step hasn't been checked against measurements on surfaces. With two or more ligands on the atom, one search alone can miss a far lower form. "], "members": [{"member": "CO", "note": "[surface] + 3 HCl + CO → [vacancy, 3 H] + LaCl₃(CO).", "r²SCAN+rVV10": -1.53, "HSE06-D3(BJ)": -1.46, "rev-vdW-DF2": -1.36, "RPBE": -1.99, "ωB97M-V": -1.38}, {"member": "NH₃", "note": "[surface] + 3 HCl + NH₃ → [vacancy, 3 H] + LaCl₃(NH₃). Its own record lists a doubt.", "r²SCAN+rVV10": -2.28, "HSE06-D3(BJ)": -2.24, "rev-vdW-DF2": -2.06, "RPBE": -2.67, "ωB97M-V": -2.2}, {"member": "PEt₃", "note": "[surface] + 3 HCl + PEt₃ → [vacancy, 3 H] + LaCl₃(PEt₃). Its own record lists a doubt.", "r²SCAN+rVV10": -2.37, "HSE06-D3(BJ)": -2.42, "rev-vdW-DF2": -2.14, "RPBE": -2.54, "ωB97M-V": -2.26}, {"member": "PMe₃", "note": "[surface] + 3 HCl + PMe₃ → [vacancy, 3 H] + LaCl₃(PMe₃). Its own record lists a doubt.", "r²SCAN+rVV10": -2.29, "HSE06-D3(BJ)": -2.31, "rev-vdW-DF2": -2.06, "RPBE": -2.53, "ωB97M-V": -2.15}, {"member": "TMEDA", "note": "[surface] + 3 HCl + TMEDA → [vacancy, 3 H] + LaCl₃(TMEDA).", "r²SCAN+rVV10": -3.23, "HSE06-D3(BJ)": -3.19, "rev-vdW-DF2": -2.94, "RPBE": -3.03, "ωB97M-V": -3.23}, {"member": "py", "note": "[surface] + 3 HCl + pyridine → [vacancy, 3 H] + LaCl₃(py). Its own record lists a doubt.", "r²SCAN+rVV10": -2.39, "HSE06-D3(BJ)": -2.38, "rev-vdW-DF2": -2.19, "RPBE": -2.72, "ωB97M-V": -2.33}], "agreement": {"margin": 0.03, "all methods but RPBE": {"on_each_member's_sign": {"agree": 6, "disagree": 0}, "on_each_pair's_order": {"agree": 13, "disagree": 2}}, "all methods": {"on_each_member's_sign": {"agree": 6, "disagree": 0}, "on_each_pair's_order": {"agree": 11, "disagree": 3, "too_close_to_tell": 1}}, "HSE06-D3(BJ) against r²SCAN+rVV10": {"on_each_member's_sign": {"agree": 6, "disagree": 0}, "on_each_pair's_order": {"agree": 13, "disagree": 0, "too_close_to_tell": 2}, "mean_difference": 0.015, "mean_absolute_difference_as_percent_of_the_mean_size": 1.6, "mean_absolute_difference_in_changes_between_members_as_percent_of_their_mean_size": 9.1}, "rev-vdW-DF2 against r²SCAN+rVV10": {"on_each_member's_sign": {"agree": 6, "disagree": 0}, "on_each_pair's_order": {"agree": 13, "disagree": 0, "too_close_to_tell": 2}, "mean_difference": 0.223, "mean_absolute_difference_as_percent_of_the_mean_size": 9.5, "mean_absolute_difference_in_changes_between_members_as_percent_of_their_mean_size": 7.9}, "ωB97M-V against r²SCAN+rVV10": {"on_each_member's_sign": {"agree": 6, "disagree": 0}, "on_each_pair's_order": {"agree": 13, "disagree": 0, "too_close_to_tell": 2}, "mean_difference": 0.09, "mean_absolute_difference_as_percent_of_the_mean_size": 3.8, "mean_absolute_difference_in_changes_between_members_as_percent_of_their_mean_size": 11.4}, "RPBE against r²SCAN+rVV10": {"on_each_member's_sign": {"agree": 6, "disagree": 0}, "on_each_pair's_order": {"agree": 11, "disagree": 1, "too_close_to_tell": 3}, "mean_difference": -0.232, "mean_absolute_difference_as_percent_of_the_mean_size": 12.7, "mean_absolute_difference_in_changes_between_members_as_percent_of_their_mean_size": 45.5}}}, {"quantity": "the energy of the whole removal from the bulk crystal, in eV", "methods_and_checks": ["A model of a step in thermal atomic layer etching. Materials and reagents are varied systematically, so this pair needn't be a known or workable etch. Each value is the energy of its equation's right side less the left, so a large positive one is a very unfavourable step. What isn't in square brackets is a gas. Each gas is the one written molecule, though some would condense or form dimers, as those of Al and Ga do strongly. Plane-wave PAW DFT, with no zero-point terms. Learned potentials proposed the structures, r²SCAN+rVV10 converged them, and any other method is a single point on those. RPBE has no dispersion term, so can put a state that dispersion binds, as it does a large adsorbed molecule, far too high. This sort of step hasn't been checked against measurements on surfaces. With two or more ligands on the atom, one search alone can miss a far lower form. "], "members": [{"member": "CO", "note": "[La's share of the crystal] + 3 HCl + CO → LaCl₃(CO) + 1.5 H₂O.", "r²SCAN+rVV10": 0.0, "HSE06-D3(BJ)": 0.11, "rev-vdW-DF2": 0.03, "RPBE": -0.89, "ωB97M-V": 0.19}, {"member": "NH₃", "note": "[La's share of the crystal] + 3 HCl + NH₃ → LaCl₃(NH₃) + 1.5 H₂O. Its own record lists a doubt.", "r²SCAN+rVV10": -0.75, "HSE06-D3(BJ)": -0.66, "rev-vdW-DF2": -0.68, "RPBE": -1.57, "ωB97M-V": -0.63}, {"member": "PEt₃", "note": "[La's share of the crystal] + 3 HCl + PEt₃ → LaCl₃(PEt₃) + 1.5 H₂O. Its own record lists a doubt.", "r²SCAN+rVV10": -0.84, "HSE06-D3(BJ)": -0.85, "rev-vdW-DF2": -0.75, "RPBE": -1.44, "ωB97M-V": -0.69}, {"member": "PMe₃", "note": "[La's share of the crystal] + 3 HCl + PMe₃ → LaCl₃(PMe₃) + 1.5 H₂O. Its own record lists a doubt.", "r²SCAN+rVV10": -0.76, "HSE06-D3(BJ)": -0.74, "rev-vdW-DF2": -0.67, "RPBE": -1.42, "ωB97M-V": -0.58}, {"member": "TMEDA", "note": "[La's share of the crystal] + 3 HCl + TMEDA → LaCl₃(TMEDA) + 1.5 H₂O.", "r²SCAN+rVV10": -1.7, "HSE06-D3(BJ)": -1.62, "rev-vdW-DF2": -1.55, "RPBE": -1.93, "ωB97M-V": -1.66}, {"member": "py", "note": "[La's share of the crystal] + 3 HCl + pyridine → LaCl₃(py) + 1.5 H₂O. Its own record lists a doubt.", "r²SCAN+rVV10": -0.86, "HSE06-D3(BJ)": -0.8, "rev-vdW-DF2": -0.8, "RPBE": -1.62, "ωB97M-V": -0.76}], "agreement": {"margin": 0.03, "all methods but RPBE": {"on_each_member's_sign": {"agree": 5, "disagree": 0, "too_close_to_tell": 1}, "on_each_pair's_order": {"agree": 13, "disagree": 2}}, "all methods": {"on_each_member's_sign": {"agree": 5, "disagree": 1}, "on_each_pair's_order": {"agree": 11, "disagree": 3, "too_close_to_tell": 1}}, "HSE06-D3(BJ) against r²SCAN+rVV10": {"on_each_member's_sign": {"agree": 5, "disagree": 0, "too_close_to_tell": 1}, "on_each_pair's_order": {"agree": 13, "disagree": 0, "too_close_to_tell": 2}, "mean_difference": 0.0583, "mean_absolute_difference_as_percent_of_the_mean_size": 7.5, "mean_absolute_difference_in_changes_between_members_as_percent_of_their_mean_size": 9.3}, "rev-vdW-DF2 against r²SCAN+rVV10": {"on_each_member's_sign": {"agree": 5, "disagree": 0, "too_close_to_tell": 1}, "on_each_pair's_order": {"agree": 13, "disagree": 0, "too_close_to_tell": 2}, "mean_difference": 0.0817, "mean_absolute_difference_as_percent_of_the_mean_size": 10.0, "mean_absolute_difference_in_changes_between_members_as_percent_of_their_mean_size": 8.0}, "ωB97M-V against r²SCAN+rVV10": {"on_each_member's_sign": {"agree": 5, "disagree": 0, "too_close_to_tell": 1}, "on_each_pair's_order": {"agree": 13, "disagree": 0, "too_close_to_tell": 2}, "mean_difference": 0.13, "mean_absolute_difference_as_percent_of_the_mean_size": 15.9, "mean_absolute_difference_in_changes_between_members_as_percent_of_their_mean_size": 11.4}, "RPBE against r²SCAN+rVV10": {"on_each_member's_sign": {"agree": 5, "disagree": 0, "too_close_to_tell": 1}, "on_each_pair's_order": {"agree": 11, "disagree": 1, "too_close_to_tell": 3}, "mean_difference": -0.66, "mean_absolute_difference_as_percent_of_the_mean_size": 80.7, "mean_absolute_difference_in_changes_between_members_as_percent_of_their_mean_size": 45.6}}}]}